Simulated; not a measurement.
{"reaction": "TaH3Cp2 + CH3CH2OH → TaH3(CH3CH2O)Cp + CpH", "what": "Protolysis in the gas: the CH3CH2O of CH3CH2OH takes the place of Cp on Ta, and that leaves with its H.", "abbreviations": {"CpH": "cyclopentadiene, C5H6", "Cp": "cyclopentadienyl, C5H5"}, "about": "One reaction of two uncharged molecules in the gas. The first is a precursor for atomic layer or chemical vapour deposition, a fragment of one or the product of its earlier exchanges, and the other a co-reactant, etchant, by-product or radical that it may meet. Such reactions run where doses overlap, and are only analogues of those on a surface. The reaction was listed by rule, so the same pair may react faster in another way, and its molecules may never have been made. Each is taken as a monomer, though some, such as BH3 and many of Al's, dimerise. Formulas show which atoms are joined, and no multiple bonds.", "method": {"program": "PySCF 2.15.1, in Gaussian basis sets with density fitting. Elements beyond Kr have scalar-relativistic core potentials, and lighter ones no relativity.", "search": "The learned potential OrbMol-v2 searched each molecule's shapes, conformers and spins. It sought the path from random guesses with the bonds half made, and by drawing the free molecules together, and followed each saddle down on both sides. Isomers of one complex are taken to interconvert freely.", "structures": "The lowest few forms of each molecule and the lowest path's saddles were relaxed in ωB97X-D3(BJ), in def2-TZVP with def2-SVP on C and H. So were that path's intermediates, and the reactants' complex and the deepest one where the potential binds them by over 34 kJ/mol, in one whole spin. That functional also gave the harmonic vibrations (by finite differences), the dipoles, the Mayer bond orders and the Hirshfeld charges, whose free atoms are spherical, spin-restricted Hartree–Fock ones.", "energies": "Single points on those structures in def2-TZVPD, with no counterpoise correction. ωB97M-V is the main method, and each molecule has the spin that is lowest in it. Open shells are unrestricted, and so is a singlet saddle, pair's complex or molecule with a partly filled d shell, where ωB97X-D3(BJ) finds that lower. Those states were tested for stability only in that functional, from which the others start. The d⁰ molecules of Cr, Ru and Os were tested too, unless a doubt says otherwise, but are taken as open shells only where all four functionals prefer that by 8 kJ/mol or more, since exact exchange favours it. Other singlet molecules are restricted and untested. r²SCAN has no exact exchange, and usually puts barriers too low. Spin–orbit coupling is left out, but for the levels of free O, OH and halogen atoms, which are from separate first-order PBE0 runs in our DFT code.", "thermal_terms": "Ideal gases at 1 bar, of rigid rotors with unscaled harmonic vibrations, each in one conformer. The entropy of modes under about 100 cm⁻¹ is damped by Grimme's formula. All the methods share these terms.", "rates": "Transition-state theory from the free reactants over each saddle, with Eckart's tunnelling. That is in series with their meeting, as hard spheres 5 Å across, and with the products' parting, by detailed balance with such a meeting (or for a single product, with its falling apart at kT/h). They're forward rates, in the limit of high pressure, with any complex in a steady state. An error of 10 kJ/mol changes one eightfold at 300 °C. The shared entropies' error can be tenfold too, and isn't in the spread."}, "known_errors": ["Against measurements on small molecules, ωB97M-V missed three of our five marks. Its reaction enthalpies are off by 7 kJ/mol on average (8%) in 27 cases with no transition metal, which passed, and by 20 (24%) in 14 with one, which missed. Its 16 rates of abstraction are off threefold on average, which passed. Its 12 other rates are off twentyfold, and their changes between like cases by 106%, which missed. The worst are its only two of transition metals: Ti(NMe2)4 with NH3 is ten million times too slow, for no known reason, and Fe(CO)4 with H2, which changes spin, 20,000 times too fast. Its 20 activation energies are off by 7 kJ/mol (42%), which missed. In that order CCSD(T), which lacks that Ti case, is off by 6%, 16%, elevenfold, eightfold and 21%. Four more cases have no calculated rate. Nearly all the rates are of silanes and germanes, and none is of Mo, W, Ru, Rh or Ir, nor of an exchange between centres, a silylation, an addition to an oxo or a transfer of O.", "In 47 random cases with a rate, most of them small, a separate search from other random starts gave one over ten times higher in 1 (2%), by 300,000 times, and over ten times lower in 2.", "DFT refines only the potential's lowest saddle for a stage, unless that fails. "], "molecules": {"TaH3Cp2": {"spin": "singlet", "reacting_bonds": ["Ta–C 2.38 Å, order 0.42; summed over that group's 5 donor atoms, 2.00"], "charges_e": ["Ta +0.25"], "dipole_D": 2.84, "symmetry_number": 2}, "CH3CH2OH": {"spin": "singlet", "reacting_bonds": ["H–O 0.96 Å, order 0.98"], "dipole_D": 1.66, "symmetry_number": 1}, "TaH3(CH3CH2O)Cp": {"spin": "singlet", "reacting_bonds": ["Ta–O 1.87 Å, order 1.16"], "charges_e": ["Ta +0.41"], "dipole_D": 3.1, "symmetry_number": 1}, "CpH": {"spin": "singlet", "reacting_bonds": ["H–C 1.11 Å, order 0.92"], "dipole_D": 0.49, "symmetry_number": 2}}, "reaction_enthalpy_at_298_K_kJ_mol": {"ωB97M-V": 72.4, "PW6B95-D3(BJ)": 83.4, "PBE0-D3(BJ)": 81.1, "r²SCAN-D4": 63.3, "range": "20.1 kJ/mol, 27% of their mean size", "signs": "agree"}, "of_which_zero_point_kJ_mol": -8.4, "reaction_entropy_at_298_K_J_mol_K": 46.5, "ωB97M-V_reaction_free_energy_at_1_bar_kJ_mol": {"100 °C": 55.7, "200 °C": 51.9, "300 °C": 48.3, "400 °C": 44.7}, "paths": [{"whole_spin": "singlet", "tries": 184, "path": "The lowest found. A lower one may exist.", "stages": [{"saddle_between": "the reactants' complex and the products' complex, by descents on the potential, whose saddle is like this one", "imaginary_mode_cm-1": "1073i", "enthalpy_over_the_free_reactants_at_298_K_kJ_mol": {"ωB97M-V": 134.5, "PW6B95-D3(BJ)": 138.0, "PBE0-D3(BJ)": 127.2, "r²SCAN-D4": 107.7, "range": "30.3 kJ/mol, 24% of their mean size", "signs": "agree"}, "of_which_zero_point_kJ_mol": -10.5, "entropy_at_298_K_J_mol_K": -157.2, "parting": ["Ta–C 2.71 Å, order 0.27; summed over that group's 5 donor atoms, 0.56", "H–O 1.30 Å, order 0.33"], "forming": ["Ta–O 2.01 Å, order 0.73", "H–C 1.33 Å, order 0.54"], "charge_on_the_first_reactants_atoms_e": -0.05, "structure_Å": "Ta 0.00 0.00 0.00; C -2.02 1.78 0.32; H -2.31 1.65 -0.72; C -2.47 1.00 1.46; H -3.07 0.09 1.42; C -2.01 1.61 2.61; H -2.15 1.25 3.63; C -1.21 2.76 2.23; H -0.91 3.56 2.90; C -1.34 2.90 0.80; H -0.88 3.68 0.19; C -0.97 -0.76 -2.09; H -1.05 -0.11 -2.96; C -1.95 -0.94 -1.08; H -2.91 -0.44 -1.03; C -1.45 -1.88 -0.14; H -1.96 -2.22 0.76; C -0.17 -2.32 -0.59; H 0.45 -3.06 -0.11; C 0.13 -1.60 -1.78; H 1.04 -1.71 -2.37; H 1.56 -0.02 -0.75; H 1.22 -1.03 0.71; H 0.31 1.17 -1.27; C 2.99 1.85 1.60; H 3.91 1.84 2.21; H 2.70 2.90 1.42; H 3.21 1.38 0.63; C 1.88 1.09 2.30; H 2.17 0.04 2.47; H 1.65 1.55 3.28; O 0.68 1.11 1.53; H -0.14 2.01 1.96"}]}], "rates": {"°C": [100, 200, 300, 400], "log10_rate_constant_cm3_per_molecule_and_s": {"ωB97M-V": [-33.2, -29.3, -26.7, -24.8], "PW6B95-D3(BJ)": [-33.7, -29.7, -27.0, -25.1], "PBE0-D3(BJ)": [-32.2, -28.5, -26.0, -24.2], "r²SCAN-D4": [-29.5, -26.3, -24.2, -22.7], "range": [4.2, 3.4, 2.8, 2.4]}, "ωB97M-V_log10_chance_per_collision": [-23.7, -19.9, -17.3, -15.5], "ωB97M-V_limited_at_300_°C_by": "a saddle", "ωB97M-V_tunnelling_factor_at_the_highest_saddle": [2.3, 1.6, 1.4, 1.3]}, "doubts": ["Some of these results are doubtful; see the notes after them."], "notes_on_the_results": {"doubts": ["On the potential the singlet saddle's descent towards the reactants stops in a strained form, about 86 kJ/mol over them. The way between the two wasn't sought, so the barrier may be higher."]}, "run_times": ["search over shapes, conformers and spins, with the learned potential OrbMol-v2, 4 runs (9 to 24 atoms): 20 to 188 s each on 4 vCPUs (AMD EPYC, Intel Xeon).", "ωB97X-D3(BJ) relaxations and vibrations, and single points in four functionals, in PySCF, 2 runs (22 to 24 atoms): 2,384 to 2,890 s each on 8 vCPUs (AMD EPYC).", "ωB97X-D3(BJ) relaxations and vibrations, and single points in four functionals, in PySCF, 2 runs (9 to 11 atoms): 112 to 154 s each on 4 vCPUs (AMD EPYC, Intel Xeon).", "search for a reaction's path, with the learned potential OrbMol-v2, 2 runs (33 atoms): 1,481 to 1,816 s each on 16 vCPUs (AMD EPYC, Intel Xeon).", "ωB97X-D3(BJ) saddle search and vibrations, and single points in four functionals, in PySCF (33 atoms): 13,927 s on 16 vCPUs (Intel Xeon)."]}